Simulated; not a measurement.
{"material": "I-42m Cu₂ZnGeS₄(001) on P4₂/nmc HfO₂(001)", "family": "junctions of semiconductors and insulators", "design": {"substrate": "HfO2 P4_2/nmc", "film": "Cu2ZnGeS4", "fit": 1}, "method": "One abrupt interface between two stoichiometric slabs in vacuum, at 0 K, with the film strained to the substrate. Indices are on the axes of each space group's standard setting. Each crystal was relaxed beforehand in r²SCAN+rVV10 in VASP. The learned potential PET-MAD ranked its faces and endings, and with D3 chose the arrangement, and but for magnetic metals and some other magnets set the film's thinning and inner displacements and each slab's far face, which DFT holds as they are. r²SCAN+rVV10 in our DFT code (PAW, 480 eV, dipole correction) relaxed up to 6 Å on each side of the interface, and the same atoms of each slab alone, for up to three pairs of endings. The values are those of the pair with the highest work of separation less the cost of its two cuts, which is the potential's less what the bare slabs gain in DFT. Band edges are those of the unstrained bulk crystals in HSE06, plus any spin–orbit shift from r²SCAN in VASP, lined up by the atoms' potentials in each slab's middle, and followed to the interface along any field there.", "check_against_measurements": {"summary": "The valence offsets were compared with published measurements on 103 pairs, whatever face was measured, and the conduction offsets on 40, many of them derived from measured gaps. They were 0.91 and 0.93 eV off (root mean square). Half of the valence offsets were within 0.38 eV, but 19 missed by over 1 eV, and the worst by 3.9 eV. Sorted afterwards, those with a face that is said to be made neutral by a partly filled plane, or with a warning of a field, did no better than predicting no change, and those with a gap of over 6 eV were about 1.2 eV off. The work and the dipole are unchecked. About a fifth of the library was added after this comparison: most of its magnets, ordered alloys and semimetals, every crystal of over 24 atoms, and those with Pr, Nd or a noble gas.", "properties": {"valence offset": {"bar": "missed, with a mean error in a change of 0.92 eV, against a bar of 0.35 and 1.76 for predicting no change", "least_change_taken_as_resolved": "0.95 eV"}, "conduction offset": {"bar": "missed, with a mean error in a change of 0.70 eV, against a bar of 0.35 and 1.42 for predicting no change", "least_change_taken_as_resolved": "0.95 eV"}}}, "warnings": ["Nothing tests how far the two crystals would react in time, or whether this interface could be grown. Other faces, endings or oxygen contents can give very different values."], "caution": "Some of these results are doubtful; see the notes after them.", "substrate": {"formula": "HfO2", "space_group": "P4_2/nmc", "lattice_lengths_A": [3.564, 3.564, 5.152], "face": "(001)", "cells_in_the_ending": 1, "outer_planes_before_relaxing": "O, Hf at 1.0 Å, O at 2.1 Å, O at 2.6 Å", "on_the_relaxed_bare_face": "each element's outermost atom lies at a depth of 0.0 Å for O and 0.9 Å for Hf", "hse06_gap_eV": 6.3, "r2scan_rvv10_gap_without_spin_orbit_coupling_eV": 5.16, "spin_orbit_coupling_included": true, "bare_ionisation_energy_eV": 9.08, "bare_electron_affinity_eV": 2.77}, "film": {"formula": "Cu2ZnGeS4", "space_group": "I-42m", "lattice_lengths_A": [5.262, 5.262, 10.58], "face": "(001)", "cells_in_the_ending": 1, "outer_planes_before_relaxing": "Cu, S₂ at 1.3 Å, ZnGe at 2.6 Å (the cut goes through a plane of Cu₂, and leaves it partly filled, with Cu)", "on_the_relaxed_bare_face": "each element's outermost atom lies at a depth of 0.0 Å for Cu, 0.3 Å for S, 1.7 Å for Zn and 1.8 Å for Ge", "note": "The lattice lengths are the unstrained crystal's, and the bare levels the strained film's.", "hse06_gap_eV": 1.66, "r2scan_rvv10_gap_without_spin_orbit_coupling_eV": 0.8, "spin_orbit_coupling_included": true, "bare_ionisation_energy_eV": 5.28, "bare_electron_affinity_eV": 3.62}, "fit": "1 cell of Cu₂ZnGeS₄(001) on 2 of HfO₂(001), with [100] along [110], in 25.4 Å² and 82 atoms; the film is strained by −4.2% and −4.2% in the plane and +5.2% along its normal", "values": {"valence_offset_eV": 3.65, "conduction_offset_eV": -1.0, "work_of_separation_J_per_m2": 0.91, "shortest_distance_across_A": 2.08, "interface_dipole_eV": -0.15, "alignment": "straddling (type I), with the lower conduction edge in Cu₂ZnGeS₄ and the higher valence edge in Cu₂ZnGeS₄"}, "standard_errors": {}, "definitions": {"valence_offset_eV": "The film's valence edge less the substrate's.", "conduction_offset_eV": "The film's conduction edge less the substrate's.", "work_of_separation_J_per_m2": "The energy to part the interface into two relaxed slabs, with the film still strained.", "shortest_distance_across_A": "The shortest distance between an atom of the substrate and one of the film.", "interface_dipole_eV": "How far joining raises the film's levels against the substrate's, from where a common vacuum level puts them."}, "search": ["the learned potential PET-MAD, with D3's dispersion, relaxed 32 placings, and has a work of separation of 0.97 J/m² for this one", "HfO₂ ends, before relaxing and in one cell of its face, in O, Hf at 1.0 Å, O at 2.1 Å, O at 2.6 Å", "Cu₂ZnGeS₄ ends, before relaxing and in one cell of its face, in Cu, S₂ at 1.3 Å, ZnGe at 2.6 Å (the cut goes through a plane of Cu₂, and leaves it partly filled, with Cu)"], "other_endings": [], "bonding": "shortest distance across 2.08 Å (Cu–O, the film's atom first); contacts within 1.17 times their covalent radii and 0.7 Å of both atoms' shortest: Cu–O 7.9 per nm² at 2.08–2.09 Å, S–Hf 7.9 per nm² at 3.22–3.25 Å", "structure": {"cell_A": [[3.564, 3.564, 0.0], [-3.564, 3.564, 0.0], [0.0, 0.0, 60.48]], "symbols": "O Hf O O Hf O O Hf O O Hf O O Hf O O Hf O O Hf O O Hf O O Hf O O Hf O O Hf O O Hf O O Hf O O Hf O Cu S S Zn Ge S S Cu Cu S S Zn Ge S S Cu Cu S S Zn Ge S S Cu Cu S S Zn Ge S S Cu Cu S S Zn Ge S S Cu", "substrate_atoms": 42, "positions_from_the_learned_potential_A": [[-1.81, 3.57, 7.67], [1.76, 1.79, 8.61], [-0.02, 1.79, 9.55], [-1.8, 3.57, 10.28], [3.54, 3.56, 11.25], [-0.0, 1.78, 12.25], [-1.78, 3.56, 12.85], [1.78, 1.78, 13.86], [0.0, 1.78, 14.9], [-1.78, 3.56, 15.4], [0.0, 0.0, 16.44], [0.0, 1.78, 17.48], [-1.78, 3.56, 17.98], [1.78, 1.78, 19.01], [-0.01, 1.75, 20.05], [-1.75, 3.62, 20.63], [0.01, 0.02, 21.55], [-0.37, 1.74, 22.58], [-1.88, 3.71, 23.37], [1.62, 1.78, 24.5], [-0.25, 1.68, 25.25], [1.76, 3.57, 7.67], [1.76, 5.35, 8.61], [-0.02, 5.36, 9.55], [1.76, 3.57, 10.28], [-0.02, 3.56, 11.25], [-0.0, 5.35, 12.25], [1.78, 3.56, 12.85], [-1.78, 1.78, 13.86], [-0.0, 5.35, 14.9], [1.78, 3.56, 15.4], [0.0, 3.56, 16.44], [-0.0, 5.35, 17.48], [1.78, 3.56, 17.98], [-1.78, 1.78, 19.01], [0.01, 5.44, 20.04], [1.73, 3.56, 20.66], [-0.01, 3.55, 21.68], [0.06, 5.39, 22.59], [1.48, 3.44, 23.43], [1.63, 5.36, 24.12], [-0.07, 5.46, 25.24], [3.4, 3.57, 52.81], [-0.07, 2.05, 52.47], [-0.24, 5.09, 52.47], [1.63, 5.35, 51.1], [1.63, 1.78, 51.04], [1.65, 3.54, 49.64], [-1.95, 3.6, 49.64], [-0.14, 3.56, 48.29], [3.42, 3.56, 48.26], [-0.11, 5.34, 46.89], [-0.2, 1.78, 46.89], [1.63, 1.78, 45.48], [1.63, 5.34, 45.49], [-1.93, 3.52, 44.08], [1.63, 3.6, 44.08], [3.41, 3.56, 42.7], [-0.15, 3.56, 42.7], [-0.11, 1.77, 41.32], [-0.2, 5.34, 41.32], [1.63, 5.34, 39.92], [1.63, 1.78, 39.92], [1.63, 3.52, 38.52], [-1.93, 3.6, 38.52], [-0.15, 3.56, 37.13], [3.42, 3.56, 37.13], [-0.11, 5.34, 35.75], [-0.2, 1.78, 35.75], [1.63, 1.78, 34.35], [1.63, 5.34, 34.35], [-1.93, 3.52, 32.95], [1.63, 3.6, 32.95], [3.42, 3.55, 31.57], [-0.15, 3.56, 31.54], [-0.13, 1.76, 30.19], [-0.18, 5.36, 30.19], [1.63, 5.34, 28.73], [1.63, 1.77, 28.8], [1.44, 3.47, 27.4], [-1.75, 3.64, 27.4], [3.41, 3.57, 26.49]], "relaxed_positions_A": [[-1.81, 3.57, 7.67], [1.76, 1.79, 8.61], [-0.02, 1.79, 9.55], [-1.8, 3.57, 10.28], [3.54, 3.56, 11.25], [-0.0, 1.78, 12.25], [-1.78, 3.56, 12.85], [1.78, 1.78, 13.86], [0.0, 1.78, 14.9], [-1.78, 3.56, 15.4], [0.0, 0.0, 16.44], [0.0, 1.78, 17.48], [-1.78, 3.56, 17.98], [1.78, 1.78, 19.01], [-0.01, 1.73, 20.04], [-1.7, 3.68, 20.64], [0.02, -0.01, 21.52], [-0.43, 1.67, 22.58], [-1.86, 3.71, 23.41], [1.56, 1.73, 24.62], [-0.34, 1.66, 25.26], [1.76, 3.57, 7.67], [1.76, 5.35, 8.61], [-0.02, 5.36, 9.55], [1.76, 3.57, 10.28], [-0.02, 3.56, 11.25], [-0.0, 5.35, 12.25], [1.78, 3.56, 12.85], [-1.78, 1.78, 13.86], [0.0, 5.35, 14.9], [1.78, 3.56, 15.4], [0.0, 3.56, 16.44], [0.0, 5.35, 17.48], [1.78, 3.56, 17.98], [-1.78, 1.78, 19.01], [0.01, 5.57, 19.97], [1.69, 3.56, 20.67], [-0.02, 3.48, 21.76], [0.11, 5.37, 22.53], [1.42, 3.36, 23.5], [1.58, 5.32, 24.13], [-0.09, 5.43, 25.22], [3.37, 3.56, 52.8], [-0.09, 2.04, 52.46], [-0.26, 5.08, 52.46], [1.61, 5.34, 51.09], [1.61, 1.77, 51.03], [1.63, 3.53, 49.64], [-1.97, 3.59, 49.63], [-0.17, 3.55, 48.28], [3.4, 3.55, 48.25], [-0.13, 5.33, 46.88], [-0.22, 1.77, 46.88], [1.61, 1.77, 45.48], [1.61, 5.33, 45.48], [-1.95, 3.51, 44.07], [1.61, 3.59, 44.07], [3.39, 3.55, 42.69], [-0.17, 3.55, 42.69], [-0.13, 1.76, 41.31], [-0.22, 5.33, 41.31], [1.61, 5.33, 39.91], [1.61, 1.77, 39.91], [1.61, 3.51, 38.51], [-1.95, 3.59, 38.51], [-0.17, 3.55, 37.12], [3.39, 3.55, 37.12], [-0.13, 5.33, 35.74], [-0.22, 1.77, 35.74], [1.61, 1.77, 34.34], [1.61, 5.33, 34.34], [-1.95, 3.51, 32.94], [1.61, 3.59, 32.94], [3.39, 3.55, 31.57], [-0.17, 3.55, 31.55], [-0.16, 1.75, 30.18], [-0.19, 5.35, 30.18], [1.61, 5.33, 28.72], [1.6, 1.76, 28.82], [1.42, 3.45, 27.38], [-1.75, 3.64, 27.38], [3.41, 3.52, 26.47]], "largest_force_eV_per_A": 0.023}, "notes_on_the_results": {"known_limit": "Our DFT code often warns that a k-mesh, which is shifted off Γ, lacks the crystal's symmetry. For 107 bulk crystals with that warning, the HSE06 gaps were within 0.1 eV of VASP's. Its effect on the slabs is untested. ", "warnings": ["Cu₂ZnGeS₄'s bare levels, and so the dipole, are those of its partly filled plane, and may be far from a real surface's. So may the line-up, where the crystals hardly bond."]}, "run_times": ["structure search with the learned potential PET-MAD and D3 (82 atoms): 207 s on 16 vCPUs (AMD EPYC).", "r²SCAN+rVV10 potentials and edges of a bulk crystal in our DFT code, 2 runs (6 to 8 atoms): 4 to 7 s each on 16 vCPUs (AMD EPYC).", "HSE06 band edges of a bulk crystal in our DFT code, 2 runs (6 to 8 atoms): 7 to 18 s each on 16 vCPUs (AMD EPYC).", "r²SCAN+rVV10 relaxation of a slab in our DFT code, 3 runs (40 to 82 atoms): 56 to 532 s each on 16 vCPUs (AMD EPYC, Intel Xeon).", "r²SCAN+rVV10 single point of a slab in our DFT code, 3 runs (40 to 82 atoms): 24 to 132 s each on 16 vCPUs (AMD EPYC, Intel Xeon)."]}